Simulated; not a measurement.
{"series": "Wet etching of Ti(OH)₃–OTi(OH)₃ by OH⁻", "what_changes": "the number of explicit waters", "about": "These values are gathered from the members' own records, and the series may have further members that aren't given here. A pair of members is compared in the methods that have both. The methods disagree on it if two put it in opposite orders, each by more than any stated margin, and it's otherwise too close to tell if one is within that margin. Signs are counted likewise. A percentage is null where the mean size is within the margin. Agreement between methods doesn't show that they're right.", "quantities": [{"quantity": "the free-energy barrier at 25 °C, in kJ/mol, as the largest rise from the separate reactants, their complex or an intermediate", "methods_and_checks": ["Each cluster is a free molecule, whose name gives the bond that breaks after a dash, or as atoms 1 and 2 of its SMILES, and one step's rate isn't a film's etch rate. The functionals' values are def2-TZVPD single points by PySCF 2.15.1, in SMD water unless another continuum is named, on B3LYP-D4's structures, which a learned potential proposed, and with B3LYP-D4's vibrations. Any CCSD(T) is Psi4 1.11's DLPNO, with MP2's correction to the basis limit and ωB97M-V's solvation. The separate reactants are the cluster alone, and the etchant with its waters, each at 1 mol/L but for water, which is pure. Every method's barrier is along the path whose top is the lowest found by ωB97M-V, though it may start from a minimum beside that path, and every method's highest free energy is on that same path, which needn't be the lowest by the other methods. These calculations missed their check against measurements. ωB97M-V's barriers are 13 kJ/mol (17%) off on average for molecules in water, and order 49 of 53 clearly different pairs rightly, but its differences are about as far off as the measured ones are large. Against films' etch rates it's 27 kJ/mol (30%) off for Si, Ge and their compounds, and 44 (54%) too low for metals' oxides. It orders only 24 of 35 clear pairs of films rightly, and wrongly makes nitride faster than silica in dilute HF, and Ge slower than Si in H₂O₂.", "A metal starts with at most four neighbours here, fewer than it has in many solids, and so may react far more easily than its film. Its levels include its uptake of water, which is taken to be fast, so they aren't like for like with a nonmetal's. It can take up only the case's own few waters, which it shares with any second metal, so it may still have too few.", {"for": ["no further water molecules", "1 further water molecule"], "about": "The continuum alone hydrates a small ion too weakly, so with few waters the separate reactants lie too high, by tens of kJ/mol where there are none, and the levels above them are too low. The barrier can still be much higher, with so little water to carry a proton or hydrate the group that leaves."}, "Water's own path also runs in such a bath, so a barrier above water's doesn't mean that this etchant slows the step."], "members": [{"member": "no further water molecules", "note": "Hydrolysis.", "ωB97M-V": 31.2, "PBE0-D3(BJ)": 38.3, "r²SCAN-D4": 35.5, "LC-ωPBE-D3(BJ)": 33.1, "ωB97M-V in C-PCM": 30.8}, {"member": "1 further water molecule", "note": "Hydrolysis.", "ωB97M-V": 29.0, "PBE0-D3(BJ)": 33.2, "r²SCAN-D4": 28.7, "LC-ωPBE-D3(BJ)": 30.1, "ωB97M-V in C-PCM": 25.2}, {"member": "2 further water molecules", "note": "Hydrolysis.", "ωB97M-V": 37.1, "PBE0-D3(BJ)": 44.0, "r²SCAN-D4": 44.1, "LC-ωPBE-D3(BJ)": 36.1, "ωB97M-V in C-PCM": 39.9}, {"member": "3 further water molecules", "note": "Hydrolysis.", "ωB97M-V": 36.2, "PBE0-D3(BJ)": 41.7, "r²SCAN-D4": 36.6, "LC-ωPBE-D3(BJ)": 38.7, "ωB97M-V in C-PCM": 34.0}, {"member": "4 further water molecules", "note": "Hydrolysis.", "ωB97M-V": 37.7, "PBE0-D3(BJ)": 44.1, "r²SCAN-D4": 41.7, "LC-ωPBE-D3(BJ)": 38.0, "ωB97M-V in C-PCM": 37.0}, {"member": "6 further water molecules", "note": "Hydrolysis.", "ωB97M-V": 36.6, "PBE0-D3(BJ)": 44.0, "r²SCAN-D4": 38.4, "LC-ωPBE-D3(BJ)": 38.6, "ωB97M-V in C-PCM": 35.7}], "agreement": {"margin": 4.0, "all methods": {"on_each_member's_sign": {"agree": 6, "disagree": 0}, "on_each_pair's_order": {"agree": 5, "disagree": 0, "too_close_to_tell": 10}}, "PBE0-D3(BJ) against ωB97M-V": {"on_each_member's_sign": {"agree": 6, "disagree": 0}, "on_each_pair's_order": {"agree": 7, "disagree": 0, "too_close_to_tell": 8}, "mean_difference": 6.25, "mean_absolute_difference_as_percent_of_the_mean_size": 18.0, "mean_absolute_difference_in_changes_between_members_as_percent_of_their_mean_size": 34.6}, "r²SCAN-D4 against ωB97M-V": {"on_each_member's_sign": {"agree": 6, "disagree": 0}, "on_each_pair's_order": {"agree": 6, "disagree": 0, "too_close_to_tell": 9}, "mean_difference": 2.87, "mean_absolute_difference_as_percent_of_the_mean_size": 8.6, "mean_absolute_difference_in_changes_between_members_as_percent_of_their_mean_size": 81.8}, "LC-ωPBE-D3(BJ) against ωB97M-V": {"on_each_member's_sign": {"agree": 6, "disagree": 0}, "on_each_pair's_order": {"agree": 7, "disagree": 0, "too_close_to_tell": 8}, "mean_difference": 1.13, "mean_absolute_difference_as_percent_of_the_mean_size": 4.2, "mean_absolute_difference_in_changes_between_members_as_percent_of_their_mean_size": 38.0}, "ωB97M-V in C-PCM against ωB97M-V": {"on_each_member's_sign": {"agree": 6, "disagree": 0}, "on_each_pair's_order": {"agree": 7, "disagree": 0, "too_close_to_tell": 8}, "mean_difference": -0.867, "mean_absolute_difference_as_percent_of_the_mean_size": 5.2, "mean_absolute_difference_in_changes_between_members_as_percent_of_their_mean_size": 62.7}}}, {"quantity": "the path's highest free energy above the separate reactants at 25 °C, in kJ/mol", "methods_and_checks": ["Each cluster is a free molecule, whose name gives the bond that breaks after a dash, or as atoms 1 and 2 of its SMILES, and one step's rate isn't a film's etch rate. The functionals' values are def2-TZVPD single points by PySCF 2.15.1, in SMD water unless another continuum is named, on B3LYP-D4's structures, which a learned potential proposed, and with B3LYP-D4's vibrations. Any CCSD(T) is Psi4 1.11's DLPNO, with MP2's correction to the basis limit and ωB97M-V's solvation. The separate reactants are the cluster alone, and the etchant with its waters, each at 1 mol/L but for water, which is pure. Every method's barrier is along the path whose top is the lowest found by ωB97M-V, though it may start from a minimum beside that path, and every method's highest free energy is on that same path, which needn't be the lowest by the other methods. These calculations missed their check against measurements. ωB97M-V's barriers are 13 kJ/mol (17%) off on average for molecules in water, and order 49 of 53 clearly different pairs rightly, but its differences are about as far off as the measured ones are large. Against films' etch rates it's 27 kJ/mol (30%) off for Si, Ge and their compounds, and 44 (54%) too low for metals' oxides. It orders only 24 of 35 clear pairs of films rightly, and wrongly makes nitride faster than silica in dilute HF, and Ge slower than Si in H₂O₂.", "A metal starts with at most four neighbours here, fewer than it has in many solids, and so may react far more easily than its film. Its levels include its uptake of water, which is taken to be fast, so they aren't like for like with a nonmetal's. It can take up only the case's own few waters, which it shares with any second metal, so it may still have too few.", {"for": ["no further water molecules", "1 further water molecule"], "about": "The continuum alone hydrates a small ion too weakly, so with few waters the separate reactants lie too high, by tens of kJ/mol where there are none, and the levels above them are too low. The barrier can still be much higher, with so little water to carry a proton or hydrate the group that leaves."}, "Water's own path also runs in such a bath, so a barrier above water's doesn't mean that this etchant slows the step."], "members": [{"member": "no further water molecules", "ωB97M-V": -58.6, "PBE0-D3(BJ)": -55.9, "r²SCAN-D4": -62.4, "LC-ωPBE-D3(BJ)": -56.6, "ωB97M-V in C-PCM": -93.3}, {"member": "1 further water molecule", "ωB97M-V": -35.2, "PBE0-D3(BJ)": -33.3, "r²SCAN-D4": -38.7, "LC-ωPBE-D3(BJ)": -32.5, "ωB97M-V in C-PCM": -60.2}, {"member": "2 further water molecules", "ωB97M-V": -15.7, "PBE0-D3(BJ)": -11.3, "r²SCAN-D4": -14.9, "LC-ωPBE-D3(BJ)": -13.6, "ωB97M-V in C-PCM": -27.7}, {"member": "3 further water molecules", "ωB97M-V": -4.7, "PBE0-D3(BJ)": -1.2, "r²SCAN-D4": -7.9, "LC-ωPBE-D3(BJ)": 1.6, "ωB97M-V in C-PCM": -16.6}, {"member": "4 further water molecules", "ωB97M-V": -2.4, "PBE0-D3(BJ)": -3.1, "r²SCAN-D4": -5.3, "LC-ωPBE-D3(BJ)": 1.0, "ωB97M-V in C-PCM": -20.2}, {"member": "6 further water molecules", "ωB97M-V": -3.2, "PBE0-D3(BJ)": -4.8, "r²SCAN-D4": -8.3, "LC-ωPBE-D3(BJ)": 0.0, "ωB97M-V in C-PCM": -15.6}], "agreement": {"margin": 4.0, "all methods": {"on_each_member's_sign": {"agree": 3, "disagree": 0, "too_close_to_tell": 3}, "on_each_pair's_order": {"agree": 12, "disagree": 0, "too_close_to_tell": 3}}, "PBE0-D3(BJ) against ωB97M-V": {"on_each_member's_sign": {"agree": 3, "disagree": 0, "too_close_to_tell": 3}, "on_each_pair's_order": {"agree": 12, "disagree": 0, "too_close_to_tell": 3}, "mean_difference": 1.7, "mean_absolute_difference_as_percent_of_the_mean_size": 12.4, "mean_absolute_difference_in_changes_between_members_as_percent_of_their_mean_size": 11.2}, "r²SCAN-D4 against ωB97M-V": {"on_each_member's_sign": {"agree": 4, "disagree": 0, "too_close_to_tell": 2}, "on_each_pair's_order": {"agree": 12, "disagree": 0, "too_close_to_tell": 3}, "mean_difference": -2.95, "mean_absolute_difference_as_percent_of_the_mean_size": 16.1, "mean_absolute_difference_in_changes_between_members_as_percent_of_their_mean_size": 8.4}, "LC-ωPBE-D3(BJ) against ωB97M-V": {"on_each_member's_sign": {"agree": 3, "disagree": 0, "too_close_to_tell": 3}, "on_each_pair's_order": {"agree": 12, "disagree": 0, "too_close_to_tell": 3}, "mean_difference": 3.28, "mean_absolute_difference_as_percent_of_the_mean_size": 16.4, "mean_absolute_difference_in_changes_between_members_as_percent_of_their_mean_size": 6.7}, "ωB97M-V in C-PCM against ωB97M-V": {"on_each_member's_sign": {"agree": 4, "disagree": 0, "too_close_to_tell": 2}, "on_each_pair's_order": {"agree": 12, "disagree": 0, "too_close_to_tell": 3}, "mean_difference": -19.0, "mean_absolute_difference_as_percent_of_the_mean_size": 95.0, "mean_absolute_difference_in_changes_between_members_as_percent_of_their_mean_size": 40.8}}}]}